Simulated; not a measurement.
{"material": "amorphous Ge₃₂Se₆₈", "family": "chalcogenide glasses", "design": {"Ge": 32, "As": 0, "Sb": 0, "Si": 0, "Ga": 0, "chalcogens": {"Se": 100}}, "nominal_atomic_percent": {"Ge": 32, "Se": 68.0}, "method": "One small cell of this glass, which a learned potential quenched from the melt. r²SCAN-D3 in the DFT code relaxed the atoms without spin, in a cell whose volume the potential had set, and HSE06 was run on the result. A gap lies between a cell's highest filled and lowest empty levels at Γ. The gap without tail states leaves about four orbitals per hundred atoms out of each band. The formation energy is from the elements' crystals, with no correction. The quench is many orders of magnitude faster than any real melt's, and the glass has no hydrogen or pores, so a deposited film may be denser or lighter. This composition may crystallise or unmix when it is really melted. In tests r²SCAN-D3 lowered the potential's resting cells by 20 to 75 meV/atom, so the potential's structures are approximate.", "check_against_measurements": "None of these values has been checked against measurements.", "atoms_in_the_cell": {"Ge": 26, "Se": 55}, "shows_crystalline_order": false, "formation_energy_ev_per_atom": -0.181, "r2scan_gap_ev": 1.038, "r2scan_gap_without_tail_states_ev": 1.736, "hse06_gap_ev": 1.501, "hse06_gap_without_tail_states_ev": 2.3, "relaxation": {"converged": true, "steps": 13, "energy_change_ev": -2.273, "largest_force_left_ev_per_angstrom": 0.05}, "structure_from_the_learned_potential": {"cubic_cell_side_angstrom": 13.86, "positions_angstrom": {"Ge": [[10.449, 7.737, 4.886], [6.714, 8.918, 10.02], [12.173, 1.019, 3.852], [3.864, 4.094, 1.892], [1.078, 10.277, 1.762], [7.44, 3.124, 1.486], [9.79, 3.625, 12.843], [8.582, 9.507, 13.225], [1.578, 13.18, 4.035], [13.097, 12.111, 9.385], [11.448, 8.551, 1.26], [3.658, 7.664, 2.713], [0.588, 13.803, 0.785], [9.579, 12.445, 10.171], [4.123, 2.158, 10.332], [13.483, 5.582, 6.259], [7.21, 4.332, 9.455], [10.517, 5.999, 8.256], [2.281, 0.19, 8.749], [12.679, 9.066, 7.858], [7.631, 1.285, 8.653], [6.627, 11.99, 9.63], [8.845, 10.291, 2.802], [1.38, 3.265, 12.883], [3.007, 5.725, 4.998], [8.667, 0.176, 3.211]], "Se": [[2.53, 0.237, 2.071], [3.274, 3.998, 11.597], [4.901, 10.472, 10.125], [9.893, 0.496, 8.767], [7.708, 12.844, 11.581], [7.078, 7.853, 12.059], [1.105, 10.788, 10.138], [1.067, 8.98, 8.651], [11.892, 4.491, 0.047], [10.941, 10.812, 1.804], [3.369, 2.212, 8.069], [3.785, 3.608, 4.271], [12.313, 0.653, 1.511], [0.696, 1.037, 12.527], [13.329, 4.55, 12.077], [0.324, 11.159, 3.855], [5.276, 5.696, 9.522], [13.339, 4.449, 4.148], [9.289, 6.12, 6.222], [4.793, 6.201, 1.182], [9.244, 5.29, 10.235], [11.33, 3.223, 4.313], [7.348, 12.132, 2.663], [13.824, 8.236, 1.134], [8.466, 10.507, 8.953], [7.542, 3.279, 7.357], [0.529, 11.602, 13.742], [0.243, 0.877, 5.217], [10.653, 6.8, 2.718], [6.632, 2.303, 10.757], [3.546, 13.049, 5.396], [6.157, 13.469, 7.843], [7.715, 8.643, 1.573], [2.568, 12.129, 7.326], [3.498, 13.782, 10.811], [9.086, 1.407, 1.166], [11.184, 8.016, 9.345], [7.109, 1.448, 4.534], [12.308, 4.465, 7.989], [11.588, 11.924, 11.267], [1.874, 5.628, 7.064], [13.785, 0.509, 9.014], [7.564, 3.64, 3.816], [1.589, 6.694, 3.355], [12.829, 7.967, 5.659], [3.463, 9.88, 1.87], [8.145, 4.978, 0.196], [10.484, 13.393, 4.64], [1.532, 3.854, 1.305], [5.233, 2.368, 0.938], [12.105, 11.315, 7.377], [9.286, 9.787, 5.104], [6.329, 7.383, 8.232], [4.715, 7.394, 4.841], [10.607, 8.076, 12.976]]}}, "structure_relaxed_by_dft": {"cubic_cell_side_angstrom": 13.86, "positions_angstrom": {"Ge": [[10.42, 7.723, 4.92], [6.488, 8.956, 10.283], [12.198, 0.956, 3.952], [3.922, 4.115, 1.804], [0.838, 10.193, 1.643], [7.549, 2.999, 1.385], [10.343, 3.268, 13.007], [8.051, 9.439, 13.395], [1.573, 12.878, 4.096], [13.357, 12.072, 9.487], [11.18, 8.626, 1.167], [3.42, 7.684, 2.421], [0.572, 13.837, 0.827], [9.922, 12.904, 9.628], [4.215, 2.172, 10.287], [13.498, 5.5, 6.252], [7.04, 4.516, 9.202], [10.508, 6.002, 8.231], [2.705, 13.859, 8.731], [12.845, 8.944, 7.899], [7.81, 1.498, 8.624], [6.975, 12.028, 9.969], [8.628, 10.174, 2.954], [1.418, 3.184, 12.879], [2.909, 5.929, 4.769], [8.502, 0.103, 3.329]], "Se": [[2.553, 13.718, 2.112], [3.291, 3.949, 11.556], [5.064, 10.833, 10.706], [10.054, 1.557, 9.098], [8.224, 13.217, 11.521], [6.747, 7.616, 12.159], [0.93, 10.368, 10.408], [1.235, 8.831, 8.647], [12.034, 4.887, 13.57], [10.649, 10.818, 1.861], [3.548, 2.119, 8.01], [3.797, 3.804, 4.179], [12.511, 1.137, 1.62], [0.741, 0.942, 12.546], [13.659, 4.62, 11.886], [0.314, 10.874, 3.87], [5.041, 5.778, 9.269], [13.089, 4.452, 4.151], [9.424, 5.931, 6.123], [4.557, 6.218, 0.906], [9.014, 5.556, 10.058], [11.305, 3.026, 4.695], [7.159, 12.023, 3.236], [13.541, 8.285, 0.841], [8.288, 10.162, 9.291], [7.278, 3.331, 7.179], [0.042, 11.675, 13.856], [0.217, 0.536, 5.303], [10.612, 6.871, 2.774], [6.657, 2.547, 10.652], [3.622, 12.876, 5.343], [6.643, 13.417, 7.989], [7.327, 8.587, 1.868], [3.143, 11.904, 7.403], [3.813, 13.804, 10.882], [8.851, 1.003, 1.142], [11.094, 8.079, 9.221], [6.91, 1.525, 4.402], [12.455, 4.595, 8.151], [11.798, 12.504, 11.169], [1.899, 5.741, 6.926], [0.393, 0.382, 8.99], [7.683, 3.605, 3.664], [1.359, 6.731, 3.164], [12.848, 7.886, 5.707], [3.167, 9.754, 1.307], [8.679, 4.712, 0.233], [10.422, 13.369, 4.605], [1.664, 3.528, 1.335], [5.283, 2.431, 0.82], [12.419, 11.221, 7.449], [9.204, 9.686, 5.254], [5.892, 7.725, 8.313], [4.517, 7.667, 4.551], [10.092, 7.969, 13.1]]}}, "run_times": ["a learned potential's quench at 0.5 K/ps in LAMMPS, 4 melts to a run, 4 runs (400 atoms): 5,728 to 5,819 s each on 4 vCPUs (AMD EPYC).", "a learned potential's quench of 6 small cells in LAMMPS (81 atoms): 313 s on 4 vCPUs (AMD EPYC).", "r²SCAN-D3 relaxation, 6 runs (79 to 81 atoms): 140 to 628 s each on 16 vCPUs (AMD EPYC).", "r²SCAN-D3 single point, 6 runs (79 to 81 atoms): 11 to 25 s each on 16 vCPUs (AMD EPYC, Intel Xeon).", "HSE06 single point, 6 runs (79 to 81 atoms): 33 to 54 s each on 16 vCPUs (AMD EPYC, Intel Xeon)."]}